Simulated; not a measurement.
{"formula": "ZnWN2", "space_group": "P6_3mc", "property": "dielectric response", "method": {"name": "r²SCAN perturbation theory, at 0 K", "program": "dft", "known_error": "In our tests against measurements, in r²SCAN, electronic permittivities were typically 5% off (81 crystals)."}, "notes": ["HSE06, or a U, can also open a gap in a crystal that is really a metal, and an insulator's response then doesn't apply to it."], "caution": "The crystal's structure or ground state is in some doubt; see the notes after the results.", "values": {"static_permittivity": null, "electronic_permittivity": null, "ionic_permittivity": null, "refractive_index": null, "principal_refractive_indices": null, "birefringence": null, "reflectance_below_the_gap": null, "electronic_polarisability_Å3_per_formula_unit": null, "static_permittivity_tensor": null, "electronic_permittivity_tensor": null, "born_charges_e": null, "infrared_active_frequencies_cm-1": null, "permittivity_that_each_adds": null, "other_optical_frequencies_cm-1": null, "highest_polar_longitudinal_frequency_cm-1": null}, "structure": {"cell": {"a": 2.917, "c": 11.454}, "sites": [["Zn", "2b", "1/3", "2/3", 0], ["W", "2b", "1/3", "2/3", 0.23], ["N", "2b", "1/3", "2/3", 0.6132], ["N", "2b", "1/3", "2/3", 0.8362]], "relaxed_in": "r²SCAN", "starting_structure": "a guess, made by putting other elements into another crystal's structure, and relaxing or resizing it with learned potentials"}, "ground_state": {"method": "r²SCAN", "program": "dft", "energy_above_hull_meV_per_atom": 12, "magnetic_order": "none"}, "notes_on_the_results": {"notes": ["No permittivity is given. In r²SCAN the crystal has no gap, so it screens a steady field completely.", "The crystal has no gap in r²SCAN, and a separate run found one of 0.39 eV in HSE06. Band gap in HSE06, with spin–orbit coupling: 0.35 eV, against 0.39 eV without it. With it the least direct gap is 1.85 eV.", "The remaining notes are on the crystal's structure and ground state.", "The ground state's bands, in r²SCAN, touch or overlap only slightly, and that functional can close a real gap."]}}